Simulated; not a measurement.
{"series": "The size of Si on a site of Ge in crystals with a gap, at the charge 0", "what_changes": "the host", "about": "These values are gathered from the members' own records, and the series may have further members that aren't given here. A pair of members is compared in the methods that have both. The methods disagree on it if two put it in opposite orders, each by more than any stated margin, and it's otherwise too close to tell if one is within that margin. Signs are counted likewise. A percentage is null where the mean size is within the margin. Agreement between methods doesn't show that they're right.", "quantities": [{"quantity": "the relaxation volume, in Å³", "methods_and_checks": ["Plane-wave PAW DFT, from supercells' stresses, with each method on its own lattice. Against measurements, and as a share of their mean size, HSE06 missed the volumes of 12 dopants in Si, Ge, GaAs and diamond by 20% on average, the pressure shifts of 16 levels in Si, Ge, GaAs and InP by 19%, and the traceless dipoles of 6 defects in Si and diamond by 26%, with every clear sign right. Most of those levels' shifts are largely the band's own. No other host was checked, and so no oxide or nitride."], "members": [{"member": "germanium", "note": "This volume may depend on the supercell."}, {"member": "quartz-type GeO2", "HSE06": -3.9}, {"member": "rutile GeO2", "HSE06": -4.7, "DD-r²SCAN": -4.4, "r²SCAN": -4.7}]}]}